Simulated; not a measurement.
{"series": "Thermal ALD from Ni(iPr-amd)2 and Al(CH3)3", "what_changes": "the film or its face", "about": "These values are gathered from the members' own records, and the series may have further members that aren't given here. A pair of members is compared in the methods that have both. The methods disagree on it if two put it in opposite orders, each by more than any stated margin, and it's otherwise too close to tell if one is within that margin. Signs are counted likewise. A percentage is null where the mean size is within the margin. Agreement between methods doesn't show that they're right.", "quantities": [{"quantity": "the lowest temperature at which one dose of the precursor by itself leaves a C atom a nm² in broken ligands, in K", "methods_and_checks": ["Our own mean-field simulations of thermal ALD on one face of the film, every 25 °C from 50 to 650 °C, with rate constants from plane-wave DFT: rev-vdW-DF2's structures and vibrations, and each functional's single points. Doses are 10 Pa of the precursor for 2 s and 100 Pa of each co-reactant for 10 s. optB88-vdW is close kin to rev-vdW-DF2, and RPBE has no dispersion, which can give a molecule a false barrier to landing. The model has only the film's own surface and buries free carbon only where a quantity says so, so it can miss the decomposition that ends a real window. It assumes that by-products never return, so that an uphill cycle can run, that a dose of Si or B limits itself, and that just one layer of a compound film can react in a cycle, and mixes freely. It also assumes that H and a co-reactant's own species don't crowd the precursor's, though in DFT's layers they do. Many windows rest on that, so a note gives rev-vdW-DF2's value with shared crowding where it differs. Each cycle has its own list of steps, whose choice can change a carbon-bearing precursor's growth hundreds of times, and decide whether there is any. A full layer can jam, since a step's products need their whole size in it, which can give a false lack of growth. Growth can be very sensitive to those sizes: making one residue 7% smaller cut one cycle's a hundredfold, and giving fragments that differ only in H their own sizes, in place of one, moved some onsets by over 200 K, in several functionals alike. Growth counts as the film's where it's near its composition, the precursor doesn't go on depositing with its residues, and no one foreign solid stays favoured, with over one atom a nm² of its foreign elements on the face, through all the doses (in unlimited growth, the precursor's) of the last cycle, or of most of the last ones where they swing. One usually is after some dose, so a real film may be impure. Growth doesn't count as self-limited where a longer dose of the precursor, or of a co-reactant with Al or Zn, was found to raise the deposit steeply, to several layers. All four functionals put every checked deposition from a halide, a carbonyl or RuO4 too far uphill, by about half of its enthalpy's mean size, so a lack of growth, or etching, may be false even where they agree. This model missed our pass mark against published processes (70% of each outcome right, and temperatures within 50 K, better than guessing their median and 75% in order). So did an earlier version, whose cases guided its changes. It ran at its own doses, on flat faces, and is fitted to no case, but wasn't built blind to any. Growth counted, self-limited or not, at any temperature that the paper tried, unless one foreign solid stayed favoured. The figures are rev-vdW-DF2's. Its new cases are too few for a pass. Of 6 processes that grew the metal, it grew it in 3, but all of those are just old cases with one more dose. In 6 that grew an oxide or a nitride, it grew no metal, but nothing else either. For 7 precursors, its temperatures of decomposition were a mean 219 K from the published ones (42% of the absolute temperature; +162 K with its sign), or 120 K (23%; +40 K) if their carbon can become graphite, against 85 K for guessing their median. Many of the published ones are only upper bounds, and one is disputed. On the old cases, which are no test of the changes, it grew the metal in 19 of the 24 that did (RPBE in 4, and rev-vdW-DF2 in 2 if every adsorbate crowds every other), and wrongly in 3 of the 11 that didn't. It was off by 78 K (16%; +58 K) in 18 lowest reported temperatures of growth, against 47 K for guessing, and by 267 K (50%; +255 K) in 8 of decomposition, or 126 K (24%; +37 K) with graphite, against 86 K. Temperatures outside 50 to 650 °C count as those ends, and without graphite 9 of the 15 precursors didn't decompose below 650 °C. Most of the processes that grew the metal burn the ligands of Ru, Rh or Ir, and none confirms the model's growth from a chloride, or of a silicide or an aluminide. The model also missed our pass mark on published processes for Co, Cu, Ni, Pt, W and four nitrides, with no silicide or aluminide among them. They were listed beforehand, but the model was then changed after runs on closely related cycles, and a few weren't calculated. In rev-vdW-DF2 it grew the metal in 13 of 15 that did (7 if every adsorbate crowds every other, and 4 in RPBE), though two of those were only a Cu precursor's own decomposition. The count stayed at 13 until more of nitrogen's steps were added, which made it 14, but that came after these results had been seen, so the gain is no test. It grew the metal in just 2 of 12 more that had been set aside as poorer tests. It grew a conducting nitride in 2 of 10 that did, and only from 450 °C. Of 28 that gave an oxide, another nitride or nothing, it wrongly grew the conductor in 11 (4 with that crowding), and nothing in 14. With O₂ or O₃ as the only co-reactant, all 12 processes of Co, Cu, Ni and W really gave oxides, but it gave the metal in 7. It was off by a mean 122 K (23% of the absolute temperature; +89 K with its sign) in 11 lowest reported temperatures of growth, most of all on the nitrides, against 79 K for guessing their median. In 11 temperatures of decomposition, many only bounds and none on Cu or Ni, it was off by 264 K (51%; +264 K), or 135 K (26%; +84 K) with graphite, against 66 K. Those figures count as 650 °C the 2 that didn't grow below that, and the 7 that didn't decompose (1 with graphite)."], "members": [{"member": "NiAl(100)", "note": "None up to 923 K in RPBE. Perhaps lower in rev-vdW-DF2, r²SCAN+rVV10 and optB88-vdW. The precursor's carbon has no sink in the model's main runs, so any that stays shuts the face, and limits the growth by assumption. A lack of deposition by the precursor alone, or a window's upper end, is therefore no sign that it's stable. In the other limit, if its carbon can also become graphite with no barrier, which may be too easy, the precursor alone still stops up to 650 °C in rev-vdW-DF2. Other residues, or fragments that don't reach bare C, can still shut the face, so that is no sign of stability either. In r²SCAN+rVV10 the equations couldn't be integrated at some temperatures up to 400 °C, which count as giving no growth.", "rev-vdW-DF2": 323.0, "r²SCAN+rVV10": 323.0, "optB88-vdW": 323.0}, {"member": "NiAl(110)", "note": "None up to 923 K in RPBE. Perhaps lower in rev-vdW-DF2, r²SCAN+rVV10 and optB88-vdW. As the precursor lands, a ligand already lets go of much of its hold on the metal, so its binding includes that, and its first barriers aren't those of the whole molecule. Whether a search finds such a form is partly chance, and can make similar precursors' binding differ by over 2 eV. The precursor's carbon has no sink in the model's main runs, so any that stays shuts the face, and limits the growth by assumption. A lack of deposition by the precursor alone, or a window's upper end, is therefore no sign that it's stable. In the other limit, if its carbon can also become graphite with no barrier, which may be too easy, the precursor alone first goes on depositing at 450 °C in rev-vdW-DF2. Only bare C atoms and chains become graphite, so any other fragments can jam the face, and delay that by over 100 K.", "rev-vdW-DF2": 323.0, "r²SCAN+rVV10": 323.0, "optB88-vdW": 323.0}, {"member": "Ni₂Al₃(10-11)", "note": "Perhaps lower in optB88-vdW and RPBE. With shared crowding, 323 K. As the precursor lands, a ligand already lets go of much of its hold on the metal, so its binding includes that, and its first barriers aren't those of the whole molecule. Whether a search finds such a form is partly chance, and can make similar precursors' binding differ by over 2 eV. The precursor's carbon has no sink in the model's main runs, so any that stays shuts the face, and limits the growth by assumption. A lack of deposition by the precursor alone, or a window's upper end, is therefore no sign that it's stable. In the other limit, if its carbon can also become graphite with no barrier, which may be too easy, the precursor alone still stops up to 650 °C in rev-vdW-DF2. Other residues, or fragments that don't reach bare C, can still shut the face, so that is no sign of stability either. Near or below the simulated amounts of C*, DFT's layers rebuild the face or react, so their saturation is unsure, and a real face may go on reacting.", "rev-vdW-DF2": 348.0, "r²SCAN+rVV10": 398.0, "optB88-vdW": 323.0, "RPBE": 323.0}], "agreement": {"margin": 25.0, "all methods but RPBE": {"on_each_member's_sign": {"agree": 3, "disagree": 0}, "on_each_pair's_order": {"agree": 0, "disagree": 0, "too_close_to_tell": 3}}, "all methods": {"on_each_member's_sign": {"agree": 3, "disagree": 0}, "on_each_pair's_order": {"agree": 0, "disagree": 0, "too_close_to_tell": 3}}, "r²SCAN+rVV10 against rev-vdW-DF2": {"on_each_member's_sign": {"agree": 3, "disagree": 0}, "on_each_pair's_order": {"agree": 0, "disagree": 0, "too_close_to_tell": 3}, "mean_difference": 16.7, "mean_absolute_difference_as_percent_of_the_mean_size": 5.0, "mean_absolute_difference_in_changes_between_members_as_percent_of_their_mean_size": null}, "optB88-vdW against rev-vdW-DF2": {"on_each_member's_sign": {"agree": 3, "disagree": 0}, "on_each_pair's_order": {"agree": 0, "disagree": 0, "too_close_to_tell": 3}, "mean_difference": -8.33, "mean_absolute_difference_as_percent_of_the_mean_size": 2.5, "mean_absolute_difference_in_changes_between_members_as_percent_of_their_mean_size": null}}}, {"quantity": "the width of the film's window of self-limited growth up to 400 °C, in K (25 for each temperature in it)", "methods_and_checks": ["Our own mean-field simulations of thermal ALD on one face of the film, every 25 °C from 50 to 650 °C, with rate constants from plane-wave DFT: rev-vdW-DF2's structures and vibrations, and each functional's single points. Doses are 10 Pa of the precursor for 2 s and 100 Pa of each co-reactant for 10 s. optB88-vdW is close kin to rev-vdW-DF2, and RPBE has no dispersion, which can give a molecule a false barrier to landing. The model has only the film's own surface and buries free carbon only where a quantity says so, so it can miss the decomposition that ends a real window. It assumes that by-products never return, so that an uphill cycle can run, that a dose of Si or B limits itself, and that just one layer of a compound film can react in a cycle, and mixes freely. It also assumes that H and a co-reactant's own species don't crowd the precursor's, though in DFT's layers they do. Many windows rest on that, so a note gives rev-vdW-DF2's value with shared crowding where it differs. Each cycle has its own list of steps, whose choice can change a carbon-bearing precursor's growth hundreds of times, and decide whether there is any. A full layer can jam, since a step's products need their whole size in it, which can give a false lack of growth. Growth can be very sensitive to those sizes: making one residue 7% smaller cut one cycle's a hundredfold, and giving fragments that differ only in H their own sizes, in place of one, moved some onsets by over 200 K, in several functionals alike. Growth counts as the film's where it's near its composition, the precursor doesn't go on depositing with its residues, and no one foreign solid stays favoured, with over one atom a nm² of its foreign elements on the face, through all the doses (in unlimited growth, the precursor's) of the last cycle, or of most of the last ones where they swing. One usually is after some dose, so a real film may be impure. Growth doesn't count as self-limited where a longer dose of the precursor, or of a co-reactant with Al or Zn, was found to raise the deposit steeply, to several layers. All four functionals put every checked deposition from a halide, a carbonyl or RuO4 too far uphill, by about half of its enthalpy's mean size, so a lack of growth, or etching, may be false even where they agree. This model missed our pass mark against published processes (70% of each outcome right, and temperatures within 50 K, better than guessing their median and 75% in order). So did an earlier version, whose cases guided its changes. It ran at its own doses, on flat faces, and is fitted to no case, but wasn't built blind to any. Growth counted, self-limited or not, at any temperature that the paper tried, unless one foreign solid stayed favoured. The figures are rev-vdW-DF2's. Its new cases are too few for a pass. Of 6 processes that grew the metal, it grew it in 3, but all of those are just old cases with one more dose. In 6 that grew an oxide or a nitride, it grew no metal, but nothing else either. For 7 precursors, its temperatures of decomposition were a mean 219 K from the published ones (42% of the absolute temperature; +162 K with its sign), or 120 K (23%; +40 K) if their carbon can become graphite, against 85 K for guessing their median. Many of the published ones are only upper bounds, and one is disputed. On the old cases, which are no test of the changes, it grew the metal in 19 of the 24 that did (RPBE in 4, and rev-vdW-DF2 in 2 if every adsorbate crowds every other), and wrongly in 3 of the 11 that didn't. It was off by 78 K (16%; +58 K) in 18 lowest reported temperatures of growth, against 47 K for guessing, and by 267 K (50%; +255 K) in 8 of decomposition, or 126 K (24%; +37 K) with graphite, against 86 K. Temperatures outside 50 to 650 °C count as those ends, and without graphite 9 of the 15 precursors didn't decompose below 650 °C. Most of the processes that grew the metal burn the ligands of Ru, Rh or Ir, and none confirms the model's growth from a chloride, or of a silicide or an aluminide. The model also missed our pass mark on published processes for Co, Cu, Ni, Pt, W and four nitrides, with no silicide or aluminide among them. They were listed beforehand, but the model was then changed after runs on closely related cycles, and a few weren't calculated. In rev-vdW-DF2 it grew the metal in 13 of 15 that did (7 if every adsorbate crowds every other, and 4 in RPBE), though two of those were only a Cu precursor's own decomposition. The count stayed at 13 until more of nitrogen's steps were added, which made it 14, but that came after these results had been seen, so the gain is no test. It grew the metal in just 2 of 12 more that had been set aside as poorer tests. It grew a conducting nitride in 2 of 10 that did, and only from 450 °C. Of 28 that gave an oxide, another nitride or nothing, it wrongly grew the conductor in 11 (4 with that crowding), and nothing in 14. With O₂ or O₃ as the only co-reactant, all 12 processes of Co, Cu, Ni and W really gave oxides, but it gave the metal in 7. It was off by a mean 122 K (23% of the absolute temperature; +89 K with its sign) in 11 lowest reported temperatures of growth, most of all on the nitrides, against 79 K for guessing their median. In 11 temperatures of decomposition, many only bounds and none on Cu or Ni, it was off by 264 K (51%; +264 K), or 135 K (26%; +84 K) with graphite, against 66 K. Those figures count as 650 °C the 2 that didn't grow below that, and the 7 that didn't decompose (1 with graphite)."], "members": [{"member": "NiAl(100)", "note": "The precursor's carbon has no sink in the model's main runs, so any that stays shuts the face, and limits the growth by assumption. A lack of deposition by the precursor alone, or a window's upper end, is therefore no sign that it's stable. In the other limit, if its carbon can also become graphite with no barrier, which may be too easy, the precursor alone still stops up to 650 °C in rev-vdW-DF2. Other residues, or fragments that don't reach bare C, can still shut the face, so that is no sign of stability either. In r²SCAN+rVV10 the equations couldn't be integrated at some temperatures up to 400 °C, which count as giving no growth.", "rev-vdW-DF2": 0.0, "r²SCAN+rVV10": 0.0, "optB88-vdW": 0.0, "RPBE": 0.0}, {"member": "NiAl(110)", "note": "As the precursor lands, a ligand already lets go of much of its hold on the metal, so its binding includes that, and its first barriers aren't those of the whole molecule. Whether a search finds such a form is partly chance, and can make similar precursors' binding differ by over 2 eV. The precursor's carbon has no sink in the model's main runs, so any that stays shuts the face, and limits the growth by assumption. A lack of deposition by the precursor alone, or a window's upper end, is therefore no sign that it's stable. In the other limit, if its carbon can also become graphite with no barrier, which may be too easy, the precursor alone first goes on depositing at 450 °C in rev-vdW-DF2. Only bare C atoms and chains become graphite, so any other fragments can jam the face, and delay that by over 100 K.", "rev-vdW-DF2": 0.0, "r²SCAN+rVV10": 0.0, "optB88-vdW": 0.0, "RPBE": 0.0}, {"member": "Ni₂Al₃(10-11)", "note": "As the precursor lands, a ligand already lets go of much of its hold on the metal, so its binding includes that, and its first barriers aren't those of the whole molecule. Whether a search finds such a form is partly chance, and can make similar precursors' binding differ by over 2 eV. The precursor's carbon has no sink in the model's main runs, so any that stays shuts the face, and limits the growth by assumption. A lack of deposition by the precursor alone, or a window's upper end, is therefore no sign that it's stable. In the other limit, if its carbon can also become graphite with no barrier, which may be too easy, the precursor alone still stops up to 650 °C in rev-vdW-DF2. Other residues, or fragments that don't reach bare C, can still shut the face, so that is no sign of stability either. Near or below the simulated amounts of C*, DFT's layers rebuild the face or react, so their saturation is unsure, and a real face may go on reacting.", "rev-vdW-DF2": 0.0, "r²SCAN+rVV10": 0.0, "optB88-vdW": 0.0, "RPBE": 0.0}], "agreement": {"margin": 25.0, "all methods but RPBE": {"on_each_member's_sign": {"agree": 0, "disagree": 0, "too_close_to_tell": 3}, "on_each_pair's_order": {"agree": 0, "disagree": 0, "too_close_to_tell": 3}}, "all methods": {"on_each_member's_sign": {"agree": 0, "disagree": 0, "too_close_to_tell": 3}, "on_each_pair's_order": {"agree": 0, "disagree": 0, "too_close_to_tell": 3}}, "r²SCAN+rVV10 against rev-vdW-DF2": {"on_each_member's_sign": {"agree": 0, "disagree": 0, "too_close_to_tell": 3}, "on_each_pair's_order": {"agree": 0, "disagree": 0, "too_close_to_tell": 3}, "mean_difference": 0.0, "mean_absolute_difference_as_percent_of_the_mean_size": null, "mean_absolute_difference_in_changes_between_members_as_percent_of_their_mean_size": null}, "optB88-vdW against rev-vdW-DF2": {"on_each_member's_sign": {"agree": 0, "disagree": 0, "too_close_to_tell": 3}, "on_each_pair's_order": {"agree": 0, "disagree": 0, "too_close_to_tell": 3}, "mean_difference": 0.0, "mean_absolute_difference_as_percent_of_the_mean_size": null, "mean_absolute_difference_in_changes_between_members_as_percent_of_their_mean_size": null}, "RPBE against rev-vdW-DF2": {"on_each_member's_sign": {"agree": 0, "disagree": 0, "too_close_to_tell": 3}, "on_each_pair's_order": {"agree": 0, "disagree": 0, "too_close_to_tell": 3}, "mean_difference": 0.0, "mean_absolute_difference_as_percent_of_the_mean_size": null, "mean_absolute_difference_in_changes_between_members_as_percent_of_their_mean_size": null}}}]}